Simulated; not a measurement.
{"material": "P6₃/mmc InGaO₃(0001) on Fd-3m Mg₂GeO₄(111)", "family": "junctions of semiconductors and insulators", "design": {"substrate": "Mg2GeO4", "film": "InGaO3", "fit": 1}, "method": "One abrupt interface between two stoichiometric slabs in vacuum, at 0 K, with the film strained to the substrate. Indices are on the axes of each space group's standard setting. Each crystal was relaxed beforehand in r²SCAN+rVV10 in VASP. The learned potential PET-MAD ranked its faces and endings, and with D3 chose the arrangement, and but for magnetic metals and some other magnets set the film's thinning and inner displacements and each slab's far face, which DFT holds as they are. r²SCAN+rVV10 in our DFT code (PAW, 480 eV, dipole correction) relaxed up to 6 Å on each side of the interface, and the same atoms of each slab alone, for up to three pairs of endings. The values are those of the pair with the highest work of separation less the cost of its two cuts, which is the potential's less what the bare slabs gain in DFT. Band edges are those of the unstrained bulk crystals in HSE06, plus any spin–orbit shift from r²SCAN in VASP, lined up by the atoms' potentials in each slab's middle, and followed to the interface along any field there.", "check_against_measurements": {"summary": "The valence offsets were compared with published measurements on 103 pairs, whatever face was measured, and the conduction offsets on 40, many of them derived from measured gaps. They were 0.91 and 0.93 eV off (root mean square). Half of the valence offsets were within 0.38 eV, but 19 missed by over 1 eV, and the worst by 3.9 eV. Sorted afterwards, those with a face that is said to be made neutral by a partly filled plane, or with a warning of a field, did no better than predicting no change, and those with a gap of over 6 eV were about 1.2 eV off. The work and the dipole are unchecked. About a fifth of the library was added after this comparison: most of its magnets, ordered alloys and semimetals, every crystal of over 24 atoms, and those with Pr, Nd or a noble gas.", "properties": {"valence offset": {"bar": "missed, with a mean error in a change of 0.92 eV, against a bar of 0.35 and 1.76 for predicting no change", "least_change_taken_as_resolved": "0.95 eV"}, "conduction offset": {"bar": "missed, with a mean error in a change of 0.70 eV, against a bar of 0.35 and 1.42 for predicting no change", "least_change_taken_as_resolved": "0.95 eV"}}}, "known_limit": "Our DFT code often warns that a k-mesh, which is shifted off Γ, lacks the crystal's symmetry. For 107 bulk crystals with that warning, the HSE06 gaps were within 0.1 eV of VASP's. Its effect on the slabs is untested.", "warnings": ["Nothing tests how far the two crystals would react in time, or whether this interface could be grown. Other faces, endings or oxygen contents can give very different values."], "caution": "Some of these results are doubtful; see the notes after them.", "substrate": {"formula": "Mg2GeO4", "space_group": "Fd-3m", "lattice_lengths_A": [8.221, 8.221, 8.221], "face": "(111)", "cells_in_the_ending": 2, "outer_planes_before_relaxing": "O₃, Mg₆ at 1.2 Å, O₈ at 2.4 Å, Ge₂ at 3.0 Å", "on_the_relaxed_bare_face": "each element's outermost atom lies at a depth of 0.0 Å for O, 0.9 Å for Mg and 3.0 Å for Ge", "hse06_gap_eV": 5.25, "r2scan_rvv10_gap_without_spin_orbit_coupling_eV": 4.12, "spin_orbit_coupling_included": true, "bare_ionisation_energy_eV": 9.97, "bare_electron_affinity_eV": 4.72}, "film": {"formula": "InGaO3", "space_group": "P6_3/mmc", "lattice_lengths_A": [3.322, 3.322, 12.027], "face": "(0001)", "cells_in_the_ending": 2, "outer_planes_before_relaxing": "GaO, O₂ at 2.0 Å", "on_the_relaxed_bare_face": "each element's outermost atom lies at a depth of 0.0 Å for O, 0.7 Å for Ga and 3.5 Å for In", "note": "The lattice lengths are the unstrained crystal's, and the bare levels the strained film's.", "hse06_gap_eV": 3.3, "r2scan_rvv10_gap_without_spin_orbit_coupling_eV": 2.19, "spin_orbit_coupling_included": true, "bare_ionisation_energy_eV": 7.84, "bare_electron_affinity_eV": 4.55}, "fit": "6 cells of InGaO₃(0001) on 2 of Mg₂GeO₄(111), with [01-10] along [1-10], in 58.5 Å² and 202 atoms; the film is strained by +1.0% and +1.0% in the plane and −0.9% along its normal", "values": {"valence_offset_eV": -0.45, "conduction_offset_eV": -2.4, "work_of_separation_J_per_m2": 2.61, "shortest_distance_across_A": 1.81, "interface_dipole_eV": -2.58, "alignment": "staggered (type II), with the lower conduction edge in InGaO₃ and the higher valence edge in Mg₂GeO₄"}, "standard_errors": {}, "definitions": {"valence_offset_eV": "The film's valence edge less the substrate's.", "conduction_offset_eV": "The film's conduction edge less the substrate's.", "work_of_separation_J_per_m2": "The energy to part the interface into two relaxed slabs, with the film still strained.", "shortest_distance_across_A": "The shortest distance between an atom of the substrate and one of the film.", "interface_dipole_eV": "How far joining raises the film's levels against the substrate's, from where a common vacuum level puts them."}, "search": ["the learned potential PET-MAD, with D3's dispersion, relaxed 48 placings of 3 pairs of endings, and has a work of separation of 2.64 J/m² for this one", "Mg₂GeO₄(111) is made neutral by a partly filled outer plane, and ends, before relaxing and in 2 cells of its face, in O₃, Mg₆ at 1.2 Å, O₈ at 2.4 Å, Ge₂ at 3.0 Å", "InGaO₃(0001) is made neutral by a partly filled outer plane, and ends, before relaxing and in 2 cells of its face, in GaO, O₂ at 2.0 Å"], "other_endings": ["in the same DFT with Mg₂GeO₄ ending in O₅, Ge₂ at 0.6 Å, Mg₂ at 1.2 Å, Ge₂ at 1.8 Å, which ranks 0.10 J/m² behind: valence offset +0.12 eV, conduction offset −1.83 eV, dipole −1.92 eV and work of separation 2.50 J/m², with a bare ionisation energy of 9.89 eV for Mg₂GeO₄ and O–Ge nearest across (its joined cell's furthest atom, of O, moved 2.96 Å; less sure, for states deep in a bare slab's gap, a rearranged joined cell, a rearranged bare slab and the start of a reaction or of mixing)", "in the same DFT with Mg₂GeO₄ ending in Mg₃, O₈ at 1.2 Å, Ge₂ at 1.8 Å, Mg₂ at 2.4 Å, which ranks 1.42 J/m² behind: valence offset −2.16 eV, conduction offset −4.11 eV, dipole +0.43 eV and work of separation 1.24 J/m², with a bare ionisation energy of 5.26 eV for Mg₂GeO₄ and Ga–O nearest across (its joined cell's furthest atom, of Ga, moved 1.65 Å; less sure, for a field in a slab, a rearranged joined cell, a rearranged bare slab and the start of a reaction or of mixing)"], "bonding": "shortest distance across 1.81 Å (Ga–O, the film's atom first); contacts within 1.17 times their covalent radii and 0.7 Å of both atoms' shortest: Ga–O 5.1 per nm² at 1.81–1.83 Å, O–Mg 8.5 per nm² at 2.00–2.24 Å", "structure": {"cell_A": [[-2.906, 5.034, 0.0], [-8.72, -5.034, 0.0], [0.0, 0.0, 51.84]], "symbols": "O O O O O Ge Ge Mg Mg Ge Ge O O O O O O O O Mg Mg Mg Mg Mg Mg O O O O O O O O Ge Ge Mg Mg Ge Ge O O O O O O O O Mg Mg Mg Mg Mg Mg O O O O O O O O Ge Ge Mg Mg Ge Ge O O O O O O O O Mg Mg Mg Mg Mg Mg O O O O O O O O Ge Ge Mg Mg Ge Ge O O O O O O O O Mg Mg Mg Mg Mg Mg O O O Ga O O O In In O O Ga O Ga O O O In In O O Ga O Ga O O O In In O O O Ga Ga O O O In In O O Ga O Ga O O O In In O O Ga O Ga O O O In In O O O Ga Ga O O O In In O O Ga O Ga O O O In In O O Ga O Ga O O O In In O O O Ga", "substrate_atoms": 112, "positions_from_the_learned_potential_A": [[-7.09, -2.02, 6.75], [-6.61, 2.14, 6.78], [-4.38, 4.05, 7.0], [-1.33, 2.26, 6.84], [-4.34, -0.14, 7.13], [-3.13, -1.46, 7.48], [-8.52, -2.51, 7.54], [-5.55, -3.05, 7.41], [-2.97, 1.71, 7.77], [-0.52, -0.25, 8.34], [-5.67, -0.01, 8.47], [-7.28, 0.72, 8.92], [-7.83, -4.21, 8.17], [-5.74, -1.73, 9.07], [-1.68, 0.81, 9.14], [-4.45, 0.97, 9.28], [-2.95, 3.29, 9.13], [-2.95, -1.61, 9.26], [-8.69, -1.78, 9.2], [-4.38, 2.57, 10.36], [-7.25, 2.45, 10.27], [-3.02, 0.05, 10.38], [-7.2, -2.47, 10.34], [-1.48, 2.49, 10.28], [-8.62, -0.08, 10.23], [-8.72, 1.62, 11.45], [-2.92, 1.71, 11.53], [-4.39, -0.88, 11.53], [-1.47, -0.8, 11.53], [-5.85, 1.68, 11.53], [-10.17, -0.81, 11.43], [-7.25, -0.85, 11.5], [-8.69, -3.37, 11.47], [-2.91, 5.03, 12.09], [-5.81, 0.0, 12.09], [-5.81, 3.36, 12.68], [-8.72, -1.68, 12.68], [-8.72, 1.68, 13.28], [-2.91, 1.68, 13.28], [-4.36, 2.52, 13.87], [-7.26, 2.52, 13.87], [-2.91, -0.0, 13.87], [-7.27, -2.52, 13.87], [-10.17, -2.52, 13.87], [-8.72, -0.0, 13.87], [-2.91, 5.03, 13.87], [-5.81, 0.0, 13.87], [-10.17, -0.84, 15.06], [-4.36, 4.2, 15.06], [-8.72, -3.36, 15.06], [-4.36, -0.84, 15.06], [-7.27, -0.84, 15.06], [-5.81, 1.68, 15.06], [-5.81, 3.36, 16.24], [-8.72, -1.68, 16.24], [-1.45, 0.84, 16.24], [-10.18, 0.84, 16.24], [-2.91, 3.36, 16.24], [-7.26, 0.84, 16.24], [-4.36, 0.84, 16.24], [-5.81, -1.67, 16.24], [-8.72, 1.68, 16.84], [-2.91, 1.68, 16.84], [-2.91, 5.03, 17.43], [-5.81, 0.0, 17.43], [-5.81, 3.36, 18.02], [-8.72, -1.68, 18.02], [-10.18, -0.84, 18.62], [-4.36, 4.2, 18.62], [-8.72, -3.36, 18.62], [-4.36, -0.84, 18.62], [-7.26, -0.84, 18.62], [-5.81, 1.67, 18.62], [-8.72, 1.68, 18.62], [-2.91, 1.68, 18.62], [-7.27, 0.84, 19.8], [-10.17, 0.84, 19.8], [-5.81, -1.68, 19.8], [-1.45, 0.84, 19.8], [-4.36, 0.84, 19.8], [-2.91, 3.36, 19.8], [-8.7, -5.01, 20.9], [-5.84, -0.02, 21.04], [-7.25, -2.53, 20.99], [-7.28, 2.5, 20.99], [-8.72, 0.03, 20.97], [-4.36, 2.49, 20.97], [-10.16, -2.51, 20.96], [-2.92, -0.02, 20.96], [-5.81, 3.34, 21.59], [-8.71, -1.66, 21.51], [-8.68, 1.66, 22.26], [-3.08, 1.52, 22.31], [-8.71, -4.96, 22.65], [-5.85, -0.05, 22.85], [-7.29, 0.77, 23.53], [-10.18, 0.77, 23.44], [-5.87, -1.71, 23.49], [-1.39, 0.86, 23.29], [-4.45, 0.74, 23.53], [-2.93, 3.46, 23.22], [-5.82, 3.35, 23.3], [-8.68, -1.62, 23.26], [-4.32, 3.5, 24.64], [-7.13, 2.55, 24.6], [-4.21, 0.8, 25.54], [-7.38, -2.62, 24.55], [-1.5, 2.58, 24.19], [-8.76, -0.07, 24.68], [-5.92, -3.37, 25.7], [-2.9, 2.3, 25.61], [-5.54, 2.2, 25.8], [-2.41, -0.17, 44.41], [-3.83, -1.07, 45.09], [-5.52, 1.87, 42.51], [-2.58, 0.11, 42.62], [-3.59, 1.88, 41.57], [-3.55, -1.56, 41.43], [-7.45, 1.85, 40.44], [-4.52, 0.13, 40.51], [-7.44, 1.83, 38.53], [-3.57, 1.83, 38.53], [-4.54, 0.15, 38.53], [-3.57, -1.53, 38.53], [-7.44, 1.83, 36.58], [-4.53, 0.15, 36.58], [-3.57, 1.83, 35.55], [-3.57, -1.53, 35.55], [-5.5, 1.83, 34.52], [-2.6, 0.15, 34.52], [-5.5, 1.83, 32.57], [-3.57, 1.83, 32.57], [-2.6, 0.15, 32.57], [-3.57, -1.52, 32.57], [-5.55, 1.82, 30.63], [-2.51, 0.21, 30.65], [-3.6, 1.82, 29.61], [-3.62, -1.49, 29.85], [-7.46, 1.95, 28.5], [-4.42, 0.16, 28.65], [-1.72, -0.08, 26.09], [-2.68, -1.42, 26.95], [-5.32, -1.85, 44.41], [-6.74, -2.74, 45.09], [-8.43, 0.19, 42.51], [-5.48, -1.56, 42.62], [-6.5, 0.2, 41.57], [-6.45, -3.24, 41.43], [-10.36, 0.17, 40.44], [-7.43, -1.54, 40.51], [-10.35, 0.15, 38.53], [-6.47, 0.15, 38.53], [-7.44, -1.53, 38.53], [-6.47, -3.2, 38.53], [-10.35, 0.15, 36.58], [-7.44, -1.53, 36.58], [-6.47, 0.15, 35.55], [-6.47, -3.2, 35.55], [-8.41, 0.15, 34.52], [-5.5, -1.53, 34.52], [-8.41, 0.15, 32.57], [-6.47, 0.15, 32.57], [-5.5, -1.52, 32.57], [-6.47, -3.2, 32.57], [-8.3, 0.09, 30.56], [-5.58, -1.54, 30.67], [-6.42, 0.17, 29.41], [-6.48, -3.26, 29.71], [-10.34, 0.15, 28.63], [-6.97, -1.63, 28.26], [-4.46, -1.06, 26.24], [-5.6, -2.27, 27.13], [-8.23, -3.52, 44.41], [-0.93, 0.61, 45.09], [-2.62, 3.55, 42.51], [-8.39, -3.24, 42.62], [-9.41, -1.48, 41.57], [-0.64, 0.12, 41.43], [-4.55, 3.53, 40.44], [-1.62, 1.81, 40.51], [-4.54, 3.51, 38.53], [-9.38, -1.53, 38.53], [-1.63, 1.83, 38.53], [-0.66, 0.15, 38.53], [-4.53, 3.51, 36.58], [-1.63, 1.83, 36.58], [-9.38, -1.53, 35.55], [-0.66, 0.15, 35.55], [-2.6, 3.51, 34.52], [-8.41, -3.2, 34.52], [-2.6, 3.51, 32.57], [-9.38, -1.52, 32.57], [-8.41, -3.2, 32.57], [-0.66, 0.15, 32.57], [-2.65, 3.46, 30.59], [-8.45, -3.12, 30.59], [-9.42, -1.49, 29.57], [-0.63, 0.14, 29.55], [-4.71, 3.5, 28.58], [-1.57, 1.84, 28.45], [-8.95, -2.17, 25.7], [-1.46, 1.73, 26.6]], "relaxed_positions_A": [[-7.09, -2.02, 6.75], [-6.61, 2.14, 6.78], [-4.38, 4.05, 7.0], [-1.33, 2.26, 6.84], [-4.34, -0.14, 7.13], [-3.13, -1.46, 7.48], [-8.52, -2.51, 7.54], [-5.55, -3.05, 7.41], [-2.97, 1.71, 7.77], [-0.52, -0.25, 8.34], [-5.67, -0.01, 8.47], [-7.28, 0.72, 8.92], [-7.83, -4.21, 8.17], [-5.74, -1.73, 9.07], [-1.68, 0.81, 9.14], [-4.45, 0.97, 9.28], [-2.95, 3.29, 9.13], [-2.95, -1.61, 9.26], [-8.69, -1.78, 9.2], [-4.38, 2.57, 10.36], [-7.25, 2.45, 10.27], [-3.02, 0.05, 10.38], [-7.2, -2.47, 10.34], [-1.48, 2.49, 10.28], [-8.62, -0.08, 10.23], [-8.72, 1.62, 11.45], [-2.92, 1.71, 11.53], [-4.39, -0.88, 11.53], [-1.47, -0.8, 11.53], [-5.85, 1.68, 11.53], [-10.17, -0.81, 11.43], [-7.25, -0.85, 11.5], [-8.69, -3.37, 11.47], [-2.91, 5.03, 12.09], [-5.81, 0.0, 12.09], [-5.81, 3.36, 12.68], [-8.72, -1.68, 12.68], [-8.72, 1.68, 13.28], [-2.91, 1.68, 13.28], [-4.36, 2.52, 13.87], [-7.26, 2.52, 13.87], [-2.91, -0.0, 13.87], [-7.27, -2.52, 13.87], [-10.17, -2.52, 13.87], [-8.72, -0.0, 13.87], [-2.91, 5.03, 13.87], [-5.81, 0.0, 13.87], [-10.17, -0.84, 15.06], [-4.36, 4.2, 15.06], [-8.72, -3.36, 15.06], [-4.36, -0.84, 15.06], [-7.27, -0.84, 15.06], [-5.81, 1.68, 15.06], [-5.81, 3.36, 16.24], [-8.72, -1.68, 16.24], [-1.45, 0.84, 16.24], [-10.18, 0.84, 16.24], [-2.91, 3.36, 16.24], [-7.26, 0.84, 16.24], [-4.36, 0.84, 16.24], [-5.81, -1.67, 16.24], [-8.72, 1.68, 16.84], [-2.91, 1.68, 16.84], [-2.91, 5.03, 17.43], [-5.81, 0.0, 17.43], [-5.81, 3.36, 18.02], [-8.72, -1.68, 18.02], [-10.18, -0.84, 18.62], [-4.36, 4.2, 18.62], [-8.72, -3.36, 18.62], [-4.36, -0.84, 18.62], [-7.26, -0.84, 18.62], [-5.81, 1.67, 18.62], [-8.72, 1.68, 18.62], [-2.91, 1.68, 18.62], [-7.27, 0.84, 19.8], [-10.17, 0.84, 19.8], [-5.81, -1.68, 19.8], [-1.45, 0.84, 19.8], [-4.36, 0.84, 19.8], [-2.91, 3.36, 19.8], [-8.7, -5.01, 20.91], [-5.84, -0.01, 21.05], [-7.25, -2.53, 21.02], [-7.28, 2.5, 21.01], [-8.72, 0.03, 21.0], [-4.36, 2.49, 20.99], [-10.17, -2.52, 21.0], [-2.91, -0.01, 20.98], [-5.81, 3.34, 21.59], [-8.72, -1.66, 21.52], [-8.69, 1.68, 22.25], [-3.06, 1.53, 22.3], [-8.7, -4.96, 22.66], [-5.84, -0.04, 22.84], [-7.28, 0.78, 23.54], [-10.18, 0.78, 23.45], [-5.86, -1.69, 23.52], [-1.38, 0.84, 23.34], [-4.45, 0.75, 23.53], [-2.91, 3.46, 23.25], [-5.82, 3.35, 23.32], [-8.68, -1.62, 23.29], [-4.32, 3.5, 24.63], [-7.13, 2.56, 24.59], [-4.23, 0.79, 25.51], [-7.38, -2.61, 24.55], [-1.49, 2.57, 24.22], [-8.75, -0.05, 24.65], [-5.91, -3.36, 25.72], [-2.9, 2.27, 25.64], [-5.54, 2.2, 25.81], [-2.43, -0.18, 44.43], [-3.85, -1.08, 45.12], [-5.54, 1.85, 42.54], [-2.59, 0.1, 42.64], [-3.61, 1.86, 41.6], [-3.56, -1.57, 41.46], [-7.47, 1.83, 40.47], [-4.54, 0.12, 40.54], [-7.46, 1.81, 38.55], [-3.58, 1.81, 38.55], [-4.55, 0.14, 38.55], [-3.58, -1.54, 38.55], [-7.45, 1.81, 36.61], [-4.55, 0.13, 36.61], [-3.58, 1.81, 35.57], [-3.58, -1.54, 35.57], [-5.52, 1.81, 34.54], [-2.61, 0.14, 34.54], [-5.52, 1.82, 32.59], [-3.58, 1.82, 32.59], [-2.61, 0.14, 32.59], [-3.58, -1.54, 32.59], [-5.56, 1.81, 30.67], [-2.52, 0.19, 30.68], [-3.61, 1.81, 29.63], [-3.63, -1.5, 29.87], [-7.49, 1.94, 28.53], [-4.45, 0.15, 28.7], [-1.66, -0.12, 26.14], [-2.66, -1.44, 26.96], [-5.33, -1.86, 44.43], [-6.75, -2.76, 45.12], [-8.44, 0.17, 42.54], [-5.5, -1.58, 42.64], [-6.51, 0.18, 41.6], [-6.47, -3.25, 41.46], [-10.37, 0.16, 40.47], [-7.44, -1.56, 40.54], [-10.36, 0.14, 38.55], [-6.49, 0.14, 38.55], [-7.46, -1.54, 38.55], [-6.49, -3.22, 38.55], [-10.36, 0.13, 36.61], [-7.45, -1.54, 36.61], [-6.49, 0.14, 35.57], [-6.49, -3.22, 35.57], [-8.42, 0.14, 34.54], [-5.52, -1.54, 34.54], [-8.42, 0.14, 32.59], [-6.49, 0.14, 32.59], [-5.52, -1.54, 32.59], [-6.49, -3.22, 32.59], [-8.32, 0.07, 30.6], [-5.59, -1.55, 30.7], [-6.44, 0.16, 29.45], [-6.5, -3.27, 29.72], [-10.35, 0.13, 28.66], [-6.99, -1.64, 28.3], [-4.45, -1.04, 26.29], [-5.6, -2.26, 27.14], [-8.24, -3.54, 44.43], [-0.94, 0.6, 45.12], [-2.63, 3.53, 42.54], [-8.4, -3.26, 42.64], [-9.42, -1.5, 41.6], [-0.66, 0.1, 41.46], [-4.56, 3.51, 40.47], [-1.63, 1.8, 40.54], [-4.55, 3.49, 38.55], [-9.39, -1.54, 38.55], [-1.64, 1.81, 38.55], [-0.68, 0.14, 38.55], [-4.55, 3.49, 36.61], [-1.64, 1.81, 36.61], [-9.39, -1.54, 35.57], [-0.67, 0.14, 35.57], [-2.61, 3.49, 34.54], [-8.42, -3.22, 34.54], [-2.61, 3.49, 32.59], [-9.39, -1.54, 32.59], [-8.42, -3.22, 32.59], [-0.67, 0.14, 32.59], [-2.65, 3.45, 30.63], [-8.46, -3.14, 30.63], [-9.42, -1.52, 29.56], [-0.65, 0.12, 29.56], [-4.73, 3.48, 28.62], [-1.59, 1.82, 28.48], [-8.93, -2.23, 25.75], [-1.46, 1.7, 26.62]], "largest_force_eV_per_A": 0.059}, "notes_on_the_results": {"warnings": ["Alone, the slab of Mg₂GeO₄ has states deep in its gap, as a face that isn't fully reconstructed does. Its bare levels, the dipole and the work may therefore be far from a real surface's, and so may the line-up where the crystals hardly bond.", "InGaO₃'s bare levels, and so the dipole, are those of its partly filled plane, and may be far from a real surface's. So may the line-up, where the crystals hardly bond.", "The joined cell has rearranged, moving an atom of Mg in Mg₂GeO₄ by 1.8 Å and an atom of O in InGaO₃ by 2.8 Å, and another search could end elsewhere.", "The crystals have begun to react or mix, and the values include that. These atoms have lost at least half of their shortest bonds to their own crystal, and are bonded to the other: 1 O of InGaO₃ (from Ga to Mg).", "Alone, the slab of Mg₂GeO₄ has rearranged, moving an atom of O by 1.7 Å. Its bare levels are that slab's, and the work is measured against it."]}, "run_times": ["structure search with the learned potential PET-MAD and D3 (202 atoms): 895 s on 16 vCPUs (AMD EPYC).", "r²SCAN+rVV10 potentials and edges of a bulk crystal in our DFT code, 2 runs (10 to 14 atoms): 4 to 6 s each on 16 vCPUs (AMD EPYC).", "HSE06 band edges of a bulk crystal in our DFT code, 2 runs (10 to 14 atoms): 8 to 12 s each on 16 vCPUs (AMD EPYC).", "r²SCAN+rVV10 relaxation of a slab in our DFT code, 7 runs (90 to 202 atoms): 82 to 1,056 s each on 16 vCPUs (AMD EPYC, Intel Xeon).", "r²SCAN+rVV10 single point of a slab in our DFT code, 7 runs (90 to 202 atoms): 44 to 235 s each on 16 vCPUs (AMD EPYC, Intel Xeon)."]}